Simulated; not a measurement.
{"series": "Pairs of Zn on a site of Ga with a defect on a site of N in wurtzite GaN, at the charge -1", "what_changes": "the partner", "about": "These values are gathered from the members' own records, and the series may have further members that aren't given here. A pair of members is compared in the methods that have both. The methods disagree on it if two put it in opposite orders, each by more than any stated margin, and it's otherwise too close to tell if one is within that margin. Signs are counted likewise. A percentage is null where the mean size is within the margin. Agreement between methods doesn't show that they're right.", "quantities": [{"quantity": "the relaxation volume with the Fermi level tied to the valence band's edge, in Å³", "methods_and_checks": ["Plane-wave PAW DFT, from supercells' stresses, with each method on its own lattice. Against measurements, and as a share of their mean size, HSE06 missed the volumes of 12 dopants in Si, Ge, GaAs and diamond by 20% on average, the pressure shifts of 16 levels in Si, Ge, GaAs and InP by 19%, and the traceless dipoles of 6 defects in Si and diamond by 26%, with every clear sign right. Most of those levels' shifts are largely the band's own. No other host was checked, and so no oxide or nitride."], "members": [{"member": "As on a site of N", "HSE06": 18.4, "DD-r²SCAN": 18.0, "r²SCAN": 18.0}, {"member": "F on a site of N", "HSE06": 6.7, "DD-r²SCAN": 6.2, "r²SCAN": 6.1}], "agreement": {"margin": 0.7, "all methods": {"on_each_member's_sign": {"agree": 2, "disagree": 0}, "on_each_pair's_order": {"agree": 1, "disagree": 0}}, "DD-r²SCAN against HSE06": {"on_each_member's_sign": {"agree": 2, "disagree": 0}, "on_each_pair's_order": {"agree": 1, "disagree": 0}, "mean_difference": -0.45, "mean_absolute_difference_as_percent_of_the_mean_size": 3.6, "mean_absolute_difference_in_changes_between_members_as_percent_of_their_mean_size": 0.9}, "r²SCAN against HSE06": {"on_each_member's_sign": {"agree": 2, "disagree": 0}, "on_each_pair's_order": {"agree": 1, "disagree": 0}, "mean_difference": -0.5, "mean_absolute_difference_as_percent_of_the_mean_size": 4.0, "mean_absolute_difference_in_changes_between_members_as_percent_of_their_mean_size": 1.7}}}]}